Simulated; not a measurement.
{"property": "local vibrational modes of a defect", "host": "Hf₀.₅Zr₀.₅O₂ in hafnia's polar orthorhombic form, with Hf and Zr in alternate (001) planes", "formula": "HfZrO4", "defect": "Al on a site of Hf paired with Si on a site of Hf", "symbol": "Al_Hf–Si_Hf", "charge": "-1", "space_group_of_the_host": "Pc", "series": ["Local modes of Si on a site of Hf paired with another defect, in Hf₀.₅Zr₀.₅O₂ in hafnia's polar orthorhombic form, with Hf and Zr in alternate (001) planes", "Local modes of Al_Hf–Si_Hf in Hf₀.₅Zr₀.₅O₂ in hafnia's polar orthorhombic form, with Hf and Zr in alternate (001) planes, by charge", "Local modes of Al_Hf–Si_Hf(-1) across hosts"], "method": "Every value is calculated by DFT, and not measured, in the plane-wave PAW program VASP 6.6.1, and is in the meta-GGA r²SCAN unless it's under another method's name. The cell has 96 sites, on the lattice of r²SCAN in our DFT code, with one mean-value k-point, a cutoff of 500 eV and the PAW files Al, Hf_sv_GW, O_GW_new, Si and Zr_sv_GW. Its charge has a uniform background, and its forces no correction for that. Each run began with a rough one in PBEsol, from neutral atoms, whose mismatch in charge can set off a BRMIX warning there. The form and spin that it starts from were the lowest at this charge in HSE06, in a search of many sites, shapes and spins in our DFT code, on an earlier build, in which this charge is stable for some Fermi levels. That leaves out states whose carrier spreads into the host's bands. Such a search misses a lower form in about 4% of cases. r²SCAN relaxed that start, and moved the light atom (Si#1) by ±0.02 Å along three axes. The other force constants began as the perfect supercell's in r²SCAN, with guessed springs for new bonds. Those that a local mode needs were then calculated, by further moves along it, until at least 95% of it lay along calculated moves. That analysis is by our own code. To compare methods, the screened hybrid HSE06 and the GGAs PBEsol and RPBE were each set to relax the defect in that cell, and to move it there along the highest of those modes, up to three (only the highest of a degenerate set), allowing for a small change in their shape. All keep that one lattice. Each method's own would change its values. There is no dispersion term, spin–orbit coupling, temperature or zero-point expansion of the lattice.", "lab_check": "For modes of heavier atoms, r²SCAN passed a check against 45 measured lines in semiconductors, with none in an oxide. It found no mode for one. Its harmonic values of the rest were 2.0% off on average and 9% at worst, and its changes between defects in one host were 8% off, with the right sign in 269 of the 270 that were over 3%. HSE06 was about 2% off, and PBEsol and RPBE 3 to 4% too low. Over both H and heavier atoms, 45 isotope shifts were 4.6% off. Most of the measured lines were read in abstracts, reviews and tables, and no mode in a gap of the host's bands was among them.", "known_error": "In 95 defects in oxides, nitrides and other crystals with wide gaps, a cell of about twice this size changed local modes by 0.5% on average and 2.6% at most, but for one that relaxed otherwise. A 2×2×2 k-mesh changed those of about 120 defects by 0.2% on average and 3% at most. Harder PAW files at 950 eV changed 115 defects' modes by 0.5% on average and 7% at most. Moving every atom changed three defects' by at most 0.2%. A mode near a band's edge can count as local in one cell and not in another, and one can be missed if it's weakly localised, above all in a gap, or if it lies mostly on a displaced neighbour. Under 1,000 cm⁻¹ HSE06's values, which come from its forces, are now and then rough. ", "definitions": "A local mode here lies outside the perfect crystal's phonon bands (over 1% above their top, or in a gap and 2.5% clear of them), and has at least 30% of its kinetic energy on the light atoms and their neighbours. The defect's other atoms may have modes of their own, which are given apart, and only where they were calculated and lie over 2% above the bands. The point group is that of the atoms within about 3 Å of the defect, to 0.05 Å. Modes that it makes degenerate are given as one, at their mean, since the cell's shape and its k-points can split them, and can lower the point group too. Wavenumbers are harmonic unless they're called anharmonic, and are for each element's commonest isotope. Whether a mode shows in infrared absorption or Raman scattering isn't calculated. A light atom's force constants and own wavenumbers are with every other atom held, along its three principal axes, and aren't lines of a spectrum. Its quartiles are those of the wavenumbers among which its kinetic energy along that axis is shared once all atoms move. Inside the host's bands these are rough, since they rest mostly on the perfect crystal's force constants, and are no sharp lines. A small v is a vacancy.", "structure_in_r²SCAN": {"shape": "One Al lies 0.33 Å from a 7-fold site of Hf, with 6 O at 1.89 to 1.99 Å. One Si lies 0.87 Å from a 7-fold site of Hf, with 4 O at 1.64 to 1.68 Å. Those two atoms are 3.17 Å apart.", "point_group": "C1", "atoms_Å": {"Si#1": "0.000 0.000 0.000", "O#2": "-1.263 -0.893 -0.535", "O#3": "1.358 -0.759 -0.561", "O#4": "0.085 -0.216 1.646", "O#5": "0.250 1.409 -0.878", "Al#6": "2.438 -1.988 0.380"}, "largest_force_left_eV/Å": 0.007}, "electrons_in_r²SCAN": {"net_spin_μB": 0, "least_gap_within_one_spin_at_the_k_point_eV": 4.6, "energies_of_other_net_spins_above_it_unrelaxed_eV": {"2 μB": 4.64}}, "top_of_the_host's_phonon_bands_in_r²SCAN": "784 cm⁻¹, from the force constants of a perfect cell of 144 sites. Those lack the long-range field of the longest longitudinal optical waves, which may lie higher, or in a gap. Without that field a gap among the optical bands can also close, and a mode in it then isn't listed.", "local_modes": [{"r²SCAN_wavenumber_cm⁻¹": 913, "degeneracy": 1, "lies": "16% above the host's phonon bands", "shares_of_its_kinetic_energy": {"O#2": 0.41, "Si#1": 0.36, "O#3": 0.16, "O#5": 0.02}, "moves_for_a_longest_of_1": {"Si#1": "0.67 0.24 -0.01", "O#2": "-0.80 -0.53 -0.29", "O#3": "-0.51 0.33 0.11", "O#4": "-0.03 -0.03 0.06", "O#5": "-0.02 -0.21 0.10"}, "changes_of_bonds_with_those_moves": {"Si#1–O#2": 1.64, "Si#1–O#3": -1.06, "Si#1–O#5": -0.54}, "isotopes_in_r²SCAN": [{"change": "³⁰Si in place of ²⁸Si at Si#1", "wavenumber_cm⁻¹": 902, "shift_cm⁻¹": -10.9}, {"change": "¹⁸O in place of ¹⁶O at O#2", "wavenumber_cm⁻¹": 901, "shift_cm⁻¹": -11.3}], "by_method_cm⁻¹": {"r²SCAN": 913, "HSE06": 921, "PBEsol": 883, "RPBE": 888}, "methods'_range_as_%_of_their_mean": 4.1}, {"r²SCAN_wavenumber_cm⁻¹": 888, "degeneracy": 1, "lies": "13% above the host's phonon bands", "motion": "It mainly stretches O#3–Si#1.", "shares_of_its_kinetic_energy": {"O#3": 0.53, "O#2": 0.22, "Si#1": 0.17, "O#5": 0.03}, "moves_for_a_longest_of_1": {"Si#1": "-0.10 0.29 0.30", "O#2": "-0.51 -0.36 -0.20", "O#3": "0.83 -0.53 -0.17", "O#5": "-0.02 0.18 -0.12", "Al#6": "-0.04 0.05 0.00"}, "changes_of_bonds_with_those_moves": {"Si#1–O#2": 0.83, "Si#1–O#3": 1.3, "Si#1–O#4": -0.28, "Si#1–O#5": 0.14}, "isotopes_in_r²SCAN": [{"change": "³⁰Si in place of ²⁸Si at Si#1", "wavenumber_cm⁻¹": 883, "shift_cm⁻¹": -4.8}, {"change": "¹⁸O in place of ¹⁶O at O#3", "wavenumber_cm⁻¹": 860, "shift_cm⁻¹": -27.6}], "by_method_cm⁻¹": {"r²SCAN": 888, "HSE06": 897, "PBEsol": 859, "RPBE": 865}, "methods'_range_as_%_of_their_mean": 4.3}, {"r²SCAN_wavenumber_cm⁻¹": 842, "degeneracy": 1, "lies": "7% above the host's phonon bands", "shares_of_its_kinetic_energy": {"Si#1": 0.4, "O#4": 0.36, "O#5": 0.08, "O#3": 0.04}, "moves_for_a_longest_of_1": {"Si#1": "-0.11 0.34 -0.71", "O#2": "0.02 -0.01 0.05", "O#3": "0.27 -0.19 -0.01", "O#4": "0.04 -0.15 0.99", "O#5": "-0.01 -0.38 0.26", "Al#6": "0.00 0.02 -0.05"}, "changes_of_bonds_with_those_moves": {"Si#1–O#2": -0.16, "Si#1–O#3": 0.32, "Si#1–O#4": 1.75, "Si#1–O#5": -1.1}, "isotopes_in_r²SCAN": [{"change": "³⁰Si in place of ²⁸Si at Si#1", "wavenumber_cm⁻¹": 831, "shift_cm⁻¹": -11.0}, {"change": "¹⁸O in place of ¹⁶O at O#4", "wavenumber_cm⁻¹": 828, "shift_cm⁻¹": -14.5}], "by_method_cm⁻¹": {"r²SCAN": 842, "HSE06": 856, "PBEsol": 813, "RPBE": 813}, "methods'_range_as_%_of_their_mean": 5.2}], "light_atoms_in_r²SCAN": [{"atom": "Si#1", "neighbours_Å": {"O#2": 1.637, "O#3": 1.654, "O#4": 1.662, "O#5": 1.679}, "principal_axes": [{"axis": "0.72 0.48 -0.50", "force_constant_eV/Å²": 44.0, "own_wavenumber_cm⁻¹": 654, "quartiles_cm⁻¹": [360, 590, 910]}, {"axis": "-0.53 -0.07 -0.84", "force_constant_eV/Å²": 40.6, "own_wavenumber_cm⁻¹": 628, "quartiles_cm⁻¹": [340, 550, 840]}, {"axis": "0.44 -0.87 -0.21", "force_constant_eV/Å²": 31.4, "own_wavenumber_cm⁻¹": 553, "quartiles_cm⁻¹": [210, 430, 750]}]}], "bonds_by_method_Å": {"mean from Si#1 to O#2, O#3, O#4 and O#5": {"r²SCAN": 1.658, "HSE06": 1.654, "PBEsol": 1.67, "RPBE": 1.672}}, "host_crystal": {"primitive_cell_Å": ["0.0000 5.0511 0.0000", "-0.0077 0.0000 5.0781", "5.2654 0.0000 -0.0080"], "supercell_matrices": {"96 sites": [[0, 0, 2], [1, 2, 0], [-2, 0, 1]]}}, "run_times": ["r²SCAN relaxation, force constants and local modes, in VASP, in the small cell (96 atoms): 6,392 s on 16 vCPUs (AMD EPYC).", "HSE06 relaxation and displacements, in VASP, in the small cell (96 atoms): 8,459 s on 32 vCPUs (Intel Xeon).", "PBEsol relaxation and displacements, in VASP, in the small cell (96 atoms): 1,447 s on 16 vCPUs (Intel Xeon).", "RPBE relaxation and displacements, in VASP, in the small cell (96 atoms): 2,637 s on 16 vCPUs (AMD EPYC).", "r²SCAN single point at another spin, in VASP, in the small cell (96 atoms): 788 s on 16 vCPUs (AMD EPYC)."]}